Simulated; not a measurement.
{"material": "Pnnm Pd₂B(101) on I4₁/amd TiO₂(101)", "family": "metals on semiconductors and insulators", "design": {"substrate": "TiO2 I4_1/amd", "film": "Pd2B", "fit": 1}, "method": "One abrupt interface between two stoichiometric slabs in vacuum, at 0 K, with the film strained to the substrate. Indices are on the axes of each space group's standard setting. Each crystal was relaxed beforehand in r²SCAN+rVV10 in VASP. The learned potential PET-MAD ranked its faces and endings, and with D3 chose the arrangement, and but for magnetic metals and some other magnets set the film's thinning and inner displacements and each slab's far face, which DFT holds as they are. r²SCAN+rVV10 in our DFT code (PAW, 480 eV, dipole correction) relaxed up to 6 Å on each side of the interface, and the same atoms of each slab alone, for up to three pairs of endings. The values are those of the pair with the highest work of separation less the cost of its two cuts, which is the potential's less what the bare slabs gain in DFT. Band edges are those of the unstrained bulk crystals in HSE06, plus any spin–orbit shift from r²SCAN in VASP, lined up by the atoms' potentials in each slab's middle, and followed to the interface along any field there.", "check_against_measurements": {"summary": "The barriers were compared with published measurements on 249 pairs, whatever face was measured and with a pair's two barriers related by its measured gap, and were 0.45 eV off for electrons and 0.53 for holes (root mean square), with the largest misses on wide gaps. Their differences between two substrates under one metal beat predicting none, though for electrons only narrowly without the gaps of over 5 eV, but those between two metals on one substrate didn't: they were 0.44 eV off against 0.38, though 70% of those measured at 0.2 eV or more had the right sign. The works were compared with those of 62 pairs, mostly from liquid drops on ceramics or glass and then raised by 28% (the median by which the solid metals' calculated surface energies exceed their liquids' measured surface tensions), and were 0.76 J/m² too high on average, most of all on nitrides, SiC and diamond, and their differences were worse than predicting none (1.04 against 0.54 J/m²). The dipole is unchecked. Where two metals' barriers were calculated to differ by 0.65 eV or more, the measured difference was typically a third of that, so a ranking of metals is the calculation's, and may not hold in real contacts. The 25 electron barriers that were calculated at 0.6 eV or less, with 1.5 eV or more for holes, were 0.5 eV too low on average. About a fifth of the library was added after this comparison: most of its magnets, ordered alloys and semimetals, every crystal of over 24 atoms, and those with Pr, Nd or a noble gas. Eleven electron barriers with those metals, seven of them Cr's, were then 0.77 eV off, or 0.43 without Cr on BN, which was 2.2 eV too low. Three more were stopped unfinished.", "properties": {"electron barrier": {"bar": "missed, with an error in a change of substrate of 0.63 eV, against a bar of 0.40 and 1.31 for predicting no change", "least_change_taken_as_resolved": "0.65 eV"}, "hole barrier": {"bar": "missed, with an error in a change of substrate of 0.80 eV, against a bar of 0.40 and 1.71 for predicting no change", "least_change_taken_as_resolved": "0.8 eV"}}, "failed": {"a barrier's change between two metals on one substrate": "an error of 0.44 eV, against a bar of 0.40 and 0.38 for predicting no change", "work of separation": "an error in a change of 1.04 J/m², against a bar of 0.45 and 0.54 for predicting no change"}}, "known_limit": "Against measurements of liquid metals on crystals with a gap, this method's works of separation did worse than predicting no change. They are those of ideal, clean faces, and can be many times the measured ones, above all on diamond, SiC and nitrides. Our DFT code often warns that a k-mesh, which is shifted off Γ, lacks the crystal's symmetry. For 107 bulk crystals with that warning, the HSE06 gaps were within 0.1 eV of VASP's. Its effect on the slabs is untested.", "warnings": ["Nothing tests how far the two crystals would react in time, or whether this interface could be grown. Other faces, endings or oxygen contents can give very different values."], "caution": "Some of these results are doubtful; see the notes after them.", "substrate": {"formula": "TiO2", "space_group": "I4_1/amd", "lattice_lengths_A": [3.785, 3.785, 9.516], "face": "(101)", "cells_in_the_ending": 1, "outer_planes_before_relaxing": "O, TiO at 0.8 Å, TiO at 1.5 Å, O at 2.3 Å", "on_the_relaxed_bare_face": "each element's outermost atom lies at a depth of 0.0 Å for O and 0.8 Å for Ti", "hse06_gap_eV": 3.59, "r2scan_rvv10_gap_without_spin_orbit_coupling_eV": 2.48, "spin_orbit_coupling_included": false, "bare_ionisation_energy_eV": 8.53, "bare_electron_affinity_eV": 4.94}, "film": {"formula": "Pd2B", "space_group": "Pnnm", "lattice_lengths_A": [4.702, 5.133, 3.137], "face": "(101)", "cells_in_the_ending": 1, "outer_planes_before_relaxing": "Pd₂, B₂ at 0.7 Å, Pd₂ at 1.3 Å, Pd₂ at 2.6 Å", "on_the_relaxed_bare_face": "each element's outermost atom lies at a depth of 0.0 Å for Pd and 0.3 Å for B", "note": "The lattice lengths are the unstrained crystal's, and the bare levels the strained film's.", "bare_work_function_eV": 5.19}, "fit": "2 cells of Pd₂B(101) on 3 of TiO₂(101), with [11-1] along [1-3-1], in 58.2 Å² and 168 atoms; the film is strained by +0.5% and −0.2% in the plane and +0.0% along its normal", "values": {"electron_barrier_eV": 0.2, "hole_barrier_eV": 3.39, "work_of_separation_J_per_m2": 0.92, "shortest_distance_across_A": 1.35, "interface_dipole_eV": 0.04}, "standard_errors": {"electron_barrier_eV": 0.2, "hole_barrier_eV": 0.2, "interface_dipole_eV": 0.2}, "definitions": {"electron_barrier_eV": "The substrate's conduction edge less the Fermi level.", "hole_barrier_eV": "The Fermi level less the substrate's valence edge.", "work_of_separation_J_per_m2": "The energy to part the interface into two relaxed slabs, with the film still strained.", "shortest_distance_across_A": "The shortest distance between an atom of the substrate and one of the film.", "interface_dipole_eV": "How far joining raises the film's levels against the substrate's, from where a common vacuum level puts them.", "standard_errors": "Rough allowances for tied endings, a field in a slab, charge in r²SCAN's bands or a semimetal's gap on the k-mesh. They aren't statistical, and leave out the method's own error."}, "search": ["the learned potential PET-MAD, with D3's dispersion, relaxed 32 placings, and has a work of separation of 1.01 J/m² for this one", "TiO₂ ends, before relaxing and in one cell of its face, in O, TiO at 0.8 Å, TiO at 1.5 Å, O at 2.3 Å", "Pd₂B ends, before relaxing and in one cell of its face, in Pd₂, B₂ at 0.7 Å, Pd₂ at 1.3 Å, Pd₂ at 2.6 Å"], "other_endings": [], "bonding": "shortest distance across 1.35 Å (B–O, the film's atom first); contacts within 1.17 times their covalent radii and 0.7 Å of both atoms' shortest: B–O 1.7 per nm² at 1.35 Å, Pd–O 1.7 per nm² at 2.25 Å, Pd–Ti 5.2 per nm² at 2.81–3.34 Å", "structure": {"cell_A": [[-5.678, -5.121, 0.0], [5.678, -5.121, 0.0], [0.0, 0.0, 46.08]], "symbols": "O Ti O O Ti O O Ti O O Ti O O Ti O O Ti O O Ti O O Ti O O Ti O O Ti O O Ti O O Ti O O Ti O O Ti O O Ti O O Ti O O Ti O O Ti O O Ti O O Ti O O Ti O O Ti O O Ti O O Ti O O Ti O O Ti O O Ti O O Ti O O Ti O O Ti O O Ti O O Ti O O Ti O O Ti O O Ti O O Ti O Pd Pd B B Pd Pd Pd Pd B B Pd Pd Pd Pd B B Pd Pd Pd Pd B B Pd Pd Pd Pd B B Pd Pd Pd Pd B B Pd Pd Pd Pd B B Pd Pd Pd Pd B B Pd Pd Pd Pd B B Pd Pd Pd Pd B B Pd Pd", "substrate_atoms": 108, "positions_from_the_learned_potential_A": [[-1.9, -4.17, 6.61], [-1.9, -2.56, 7.46], [-0.0, -2.06, 7.24], [3.78, -5.73, 8.01], [-0.01, -0.23, 8.03], [-1.89, -3.5, 8.97], [-0.0, -0.62, 10.07], [-1.89, -3.98, 10.86], [0.0, -3.58, 10.99], [-1.89, -2.1, 11.54], [-0.0, -1.74, 11.69], [-1.89, -5.01, 12.42], [-0.0, -2.07, 13.6], [-0.0, -0.22, 14.33], [-0.0, -4.98, 14.47], [-1.89, -3.5, 15.06], [-0.0, -3.13, 15.21], [-0.0, -1.29, 15.94], [-0.0, -3.47, 17.11], [-0.0, -1.62, 17.85], [3.79, -6.38, 17.99], [-1.89, -4.9, 18.58], [-0.0, -4.53, 18.73], [-0.0, -2.69, 19.46], [-0.0, -4.87, 20.63], [-0.0, -3.02, 21.36], [-1.9, -2.68, 21.53], [0.0, -1.18, 22.06], [3.79, -5.92, 22.19], [-0.0, -4.1, 22.99], [3.84, -6.35, 24.12], [-0.01, -4.41, 24.84], [-1.86, -4.1, 25.04], [-0.0, -2.63, 25.82], [-1.9, -2.12, 25.73], [3.65, -5.56, 26.45], [1.89, -4.17, 6.61], [1.89, -2.56, 7.46], [-1.89, -7.18, 7.24], [-3.79, -5.73, 8.01], [-1.9, -5.35, 8.03], [1.89, -3.5, 8.97], [-1.89, -5.74, 10.07], [1.9, -3.98, 10.86], [3.79, -3.58, 10.99], [1.89, -2.1, 11.54], [-1.89, -6.86, 11.69], [1.89, -5.01, 12.42], [-1.89, -7.19, 13.6], [-1.89, -5.34, 14.33], [3.79, -4.98, 14.47], [1.89, -3.5, 15.06], [-1.89, -8.26, 15.21], [-1.89, -6.41, 15.94], [3.79, -3.47, 17.11], [-1.89, -6.74, 17.85], [-3.79, -6.38, 17.99], [1.89, -4.9, 18.58], [3.79, -4.53, 18.73], [-1.89, -7.81, 19.46], [3.79, -4.87, 20.63], [-1.89, -8.14, 21.36], [1.89, -2.68, 21.52], [-1.89, -6.3, 22.1], [-3.79, -5.92, 22.17], [3.78, -4.13, 22.98], [-3.83, -6.36, 24.1], [3.74, -4.47, 24.92], [1.87, -4.07, 24.99], [-1.9, -7.75, 25.67], [1.9, -2.14, 25.67], [-3.7, -5.59, 26.43], [-0.0, -9.29, 6.61], [-0.0, -7.68, 7.46], [1.89, -7.18, 7.24], [-0.0, -5.73, 8.01], [1.88, -5.35, 8.03], [-0.0, -8.62, 8.97], [1.89, -5.74, 10.07], [0.0, -9.1, 10.86], [-3.79, -3.58, 10.99], [-0.0, -7.22, 11.54], [1.89, -6.86, 11.69], [-0.0, -10.13, 12.42], [1.89, -7.19, 13.6], [1.89, -5.34, 14.33], [-3.79, -4.98, 14.47], [-0.0, -8.62, 15.06], [1.89, -8.26, 15.21], [1.89, -6.41, 15.94], [-3.79, -3.47, 17.11], [1.89, -6.74, 17.85], [-0.0, -6.38, 17.99], [-0.0, -10.02, 18.58], [-3.79, -4.53, 18.73], [1.89, -7.81, 19.46], [-3.79, -4.87, 20.63], [1.89, -8.14, 21.36], [0.0, -7.78, 21.54], [1.89, -6.3, 22.11], [-0.0, -5.93, 22.18], [-3.78, -4.13, 22.98], [-0.03, -6.28, 24.16], [-3.74, -4.47, 24.9], [0.0, -9.23, 25.04], [1.9, -7.76, 25.67], [0.01, -7.41, 25.63], [0.12, -5.62, 26.56], [-2.61, -5.78, 39.47], [0.22, -1.72, 39.47], [2.1, -2.47, 39.12], [4.94, -5.02, 39.11], [-4.62, -4.21, 38.44], [-1.79, -8.4, 38.44], [4.8, -5.77, 37.08], [-3.72, -6.84, 37.08], [-1.85, -2.46, 36.48], [-4.69, -5.03, 36.49], [-2.87, -4.24, 35.81], [-0.03, -8.38, 35.82], [-4.81, -5.8, 34.53], [3.72, -6.8, 34.52], [-0.12, -2.47, 33.87], [-2.95, -5.03, 33.87], [4.58, -4.25, 33.21], [1.72, -8.37, 33.22], [-3.02, -5.84, 31.93], [-0.25, -1.71, 31.92], [1.58, -2.48, 31.26], [4.43, -5.05, 31.26], [0.65, -9.42, 30.73], [3.48, -3.23, 30.69], [4.38, -5.79, 29.29], [1.53, -1.64, 29.31], [-2.32, -7.63, 28.7], [-5.13, -4.95, 28.77], [-3.31, -4.24, 28.18], [-0.4, -8.27, 28.3], [3.06, -5.78, 39.47], [0.22, -6.84, 39.47], [2.1, -7.59, 39.12], [-0.74, -5.02, 39.11], [1.06, -4.21, 38.44], [-1.79, -3.28, 38.44], [-0.88, -5.77, 37.08], [1.96, -6.84, 37.08], [-1.85, -7.58, 36.48], [0.99, -5.03, 36.49], [2.81, -4.24, 35.81], [-0.03, -3.26, 35.82], [0.87, -5.8, 34.53], [-1.95, -6.8, 34.52], [-0.12, -7.59, 33.87], [2.72, -5.03, 33.87], [-1.1, -4.25, 33.21], [1.72, -3.25, 33.22], [2.61, -5.82, 31.93], [-0.22, -6.79, 31.92], [1.59, -7.58, 31.24], [-1.18, -5.0, 31.24], [0.66, -4.27, 30.62], [-2.24, -3.25, 30.63], [-1.31, -5.85, 29.26], [1.58, -6.68, 29.28], [-2.34, -2.49, 28.66], [0.23, -5.28, 27.87], [2.28, -4.19, 28.25], [-0.48, -3.23, 28.27]], "relaxed_positions_A": [[-1.9, -4.17, 6.61], [-1.9, -2.56, 7.46], [-0.0, -2.06, 7.24], [3.78, -5.73, 8.01], [-0.01, -0.23, 8.03], [-1.89, -3.5, 8.97], [-0.0, -0.62, 10.07], [-1.89, -3.98, 10.86], [0.0, -3.58, 10.99], [-1.89, -2.1, 11.54], [0.0, -1.74, 11.69], [-1.89, -5.01, 12.42], [0.0, -2.07, 13.6], [0.0, -0.22, 14.33], [0.0, -4.98, 14.47], [-1.89, -3.5, 15.06], [0.0, -3.13, 15.21], [0.0, -1.29, 15.94], [0.0, -3.47, 17.11], [0.0, -1.62, 17.85], [3.79, -6.38, 17.99], [-1.89, -4.9, 18.58], [0.0, -4.53, 18.73], [0.0, -2.69, 19.46], [0.0, -4.87, 20.63], [0.0, -3.02, 21.36], [-1.9, -2.67, 21.51], [-0.0, -1.18, 22.06], [3.79, -5.92, 22.2], [0.0, -4.09, 22.99], [3.85, -6.34, 24.13], [-0.01, -4.41, 24.84], [-1.87, -4.07, 25.03], [-0.01, -2.63, 25.86], [-1.9, -2.09, 25.73], [3.66, -5.54, 26.45], [1.89, -4.17, 6.61], [1.89, -2.56, 7.46], [-1.89, -7.18, 7.24], [-3.79, -5.73, 8.01], [-1.9, -5.35, 8.03], [1.89, -3.5, 8.97], [-1.89, -5.74, 10.07], [1.9, -3.98, 10.86], [3.79, -3.58, 10.99], [1.89, -2.1, 11.54], [-1.89, -6.86, 11.69], [1.89, -5.01, 12.42], [-1.89, -7.19, 13.6], [-1.89, -5.34, 14.33], [3.79, -4.98, 14.47], [1.89, -3.5, 15.06], [-1.89, -8.26, 15.21], [-1.89, -6.41, 15.94], [3.79, -3.47, 17.11], [-1.89, -6.74, 17.85], [-3.79, -6.38, 17.99], [1.89, -4.9, 18.58], [3.79, -4.53, 18.73], [-1.89, -7.81, 19.46], [3.79, -4.87, 20.63], [-1.89, -8.14, 21.36], [1.89, -2.67, 21.51], [-1.89, -6.31, 22.1], [-3.79, -5.93, 22.19], [3.78, -4.13, 22.98], [-3.84, -6.34, 24.1], [3.73, -4.44, 24.93], [1.86, -4.05, 24.99], [-1.91, -7.73, 25.67], [1.88, -2.12, 25.68], [-3.71, -5.57, 26.42], [-0.0, -9.29, 6.61], [-0.0, -7.68, 7.46], [1.89, -7.18, 7.24], [-0.0, -5.73, 8.01], [1.88, -5.35, 8.03], [-0.0, -8.62, 8.97], [1.89, -5.74, 10.07], [0.0, -9.1, 10.86], [-3.79, -3.58, 10.99], [0.0, -7.22, 11.54], [1.89, -6.86, 11.69], [0.0, -10.13, 12.42], [1.89, -7.19, 13.6], [1.89, -5.34, 14.33], [-3.79, -4.98, 14.47], [0.0, -8.62, 15.06], [1.89, -8.26, 15.21], [1.89, -6.41, 15.94], [-3.79, -3.47, 17.11], [1.89, -6.74, 17.85], [0.0, -6.38, 17.99], [0.0, -10.02, 18.58], [-3.79, -4.53, 18.73], [1.89, -7.81, 19.46], [-3.79, -4.87, 20.63], [1.89, -8.14, 21.36], [0.0, -7.78, 21.53], [1.89, -6.31, 22.12], [-0.0, -5.94, 22.21], [-3.78, -4.13, 22.98], [-0.03, -6.26, 24.18], [-3.73, -4.45, 24.9], [0.0, -9.2, 25.04], [1.9, -7.73, 25.68], [0.0, -7.41, 25.68], [0.13, -5.56, 26.54], [-2.55, -5.76, 39.49], [0.29, -1.7, 39.49], [2.17, -2.45, 39.14], [5.01, -5.0, 39.13], [-4.56, -4.19, 38.46], [-1.72, -8.38, 38.46], [4.86, -5.75, 37.1], [-3.65, -6.82, 37.1], [-1.79, -2.44, 36.5], [-4.62, -5.01, 36.5], [-2.8, -4.22, 35.83], [0.04, -8.36, 35.84], [-4.74, -5.78, 34.55], [3.79, -6.78, 34.54], [-0.05, -2.45, 33.89], [-2.89, -5.01, 33.89], [4.64, -4.23, 33.23], [1.79, -8.35, 33.24], [-2.99, -5.81, 31.94], [-0.21, -1.67, 31.95], [1.62, -2.45, 31.29], [4.47, -5.02, 31.27], [0.67, -9.35, 30.71], [3.49, -3.21, 30.68], [4.35, -5.79, 29.32], [1.5, -1.62, 29.35], [-2.36, -7.55, 28.69], [-5.18, -4.95, 28.76], [-3.3, -4.26, 28.21], [-0.42, -8.26, 28.32], [3.13, -5.76, 39.49], [0.29, -6.82, 39.49], [2.17, -7.57, 39.14], [-0.67, -5.0, 39.13], [1.12, -4.19, 38.46], [-1.72, -3.26, 38.46], [-0.82, -5.75, 37.1], [2.02, -6.82, 37.1], [-1.79, -7.56, 36.5], [1.05, -5.01, 36.5], [2.88, -4.22, 35.83], [0.04, -3.24, 35.84], [0.93, -5.78, 34.55], [-1.89, -6.78, 34.54], [-0.05, -7.57, 33.89], [2.79, -5.01, 33.89], [-1.04, -4.23, 33.23], [1.79, -3.23, 33.24], [2.66, -5.8, 31.95], [-0.19, -6.77, 31.94], [1.64, -7.53, 31.27], [-1.15, -4.99, 31.25], [0.68, -4.21, 30.63], [-2.21, -3.23, 30.65], [-1.28, -5.85, 29.29], [1.56, -6.66, 29.33], [-2.38, -2.48, 28.7], [0.19, -5.24, 27.85], [2.23, -4.17, 28.3], [-0.5, -3.23, 28.3]], "largest_force_eV_per_A": 0.036}, "notes_on_the_results": {"warnings": ["The Fermi level has reached r²SCAN's own conduction band, whose carriers hold it back, so the barriers are less sure. The edges are read just behind the relaxed atoms."]}, "run_times": ["structure search with the learned potential PET-MAD and D3 (168 atoms): 377 s on 16 vCPUs (AMD EPYC).", "r²SCAN+rVV10 potentials and edges of a bulk crystal in our DFT code (6 atoms): 7 s on 16 vCPUs (Intel Xeon).", "HSE06 band edges of a bulk crystal in our DFT code (6 atoms): 8 s on 16 vCPUs (AMD EPYC).", "r²SCAN+rVV10 relaxation of a slab in our DFT code, 3 runs (60 to 168 atoms): 27 to 255 s each on 16 vCPUs (AMD EPYC).", "r²SCAN+rVV10 single point of a slab in our DFT code, 3 runs (60 to 168 atoms): 44 to 336 s each on 16 vCPUs (AMD EPYC)."]}